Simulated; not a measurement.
{"formula": "AgCu3Cr8Se16", "space_group": "R3m", "property": "magnetic ground state among collinear orders", "method": {"name": "r²SCAN", "program": "dft", "known_error": "On metals of V to Ni other than oxides and halides in our tests, it told rightly whether a magnet has a net moment or is an antiferromagnet in 82 of 96, made strong magnets' net moments 14% too large on average, and gave moments to 13 of 22 that have no magnetic order. Its competing phases and elements may have used any of our builds. Put on one zero, their energies agreed within 0.13 meV per atom in nine of ten, but about one magnetic run in fifty ended in another state."}, "notes": ["The moments are spins alone, and a site's is that within a sphere whose radius is about 0.4 of its atom's shortest bond.", "A label such as Cu1 counts that element's sites, in the structure's order.", "The polarisation is averaged over about 0.1 eV.", "Moments that are too large can reverse the polarisation's sign, as they do in iron.", "In our tests r²SCAN made most magnetic metals' net moments too large, a few by over half. A weak moment can be several times too large, and even a large one may not be real.", "Without a U, r²SCAN can turn an insulating sulfide or selenide with moments into a metal, as r²SCAN did GaV₄S₈ in our tests, though most such metals had no gap in HSE06 either."], "caution": "Some of these results are doubtful; see the notes after them.", "structure": {"cell": {"a": 7.386, "c": 36.239}, "sites": [["Ag", "3a", 0, 0, -0.0002], ["Cu", "3a", 0, 0, 0.1253], ["Cu", "3a", 0, 0, 0.5009], ["Cu", "3a", 0, 0, 0.6259], ["Cr", "3a", 0, 0, 0.3125], ["Cr", "3a", 0, 0, 0.8134], ["Cr", "9b", 0.1669, 0.8331, 0.3978], ["Cr", "9b", 0.168, 0.832, 0.8952], ["Se", "3a", 0, 0, 0.1909], ["Se", "3a", 0, 0, 0.4355], ["Se", "3a", 0, 0, 0.6924], ["Se", "3a", 0, 0, 0.9303], ["Se", "9b", 0.1568, 0.8432, 0.2698], ["Se", "9b", 0.1572, 0.8428, 0.7708], ["Se", "9b", 0.1758, 0.8242, 0.5222], ["Se", "9b", 0.1843, 0.8157, 0.0242]], "relaxed_in": "r²SCAN", "starting_structure": "a guess, made by putting other elements into another crystal's structure, and relaxing or resizing it with learned potentials"}, "values": {"magnetic_order": "ferromagnetic", "kind_of_order_is_decided_in_this_method": true, "net_moment_μB_per_formula_unit": 21.12, "magnetisation_T": 0.43, "site_moments_μB": {"Ag": -0.08, "Cu1": -0.16, "Cu2": -0.17, "Cu3": -0.17, "Cr1": 2.86, "Cr2": 2.89, "Cr3": 2.85, "Cr4": 2.87, "Se1": -0.15, "Se2": -0.16, "Se3": -0.16, "Se4": -0.17, "Se5": -0.16, "Se6": -0.15, "Se7": -0.16, "Se8": -0.17}, "spin_polarisation_at_fermi_level_percent": 49, "list_of_orders": [{"order": "parallel spins", "energy_meV_per_magnetic_atom": 0}, {"order": "spins opposed in none of the Cr2–Cr4 pairs at 3.66 Å, none of the Cr2–Cr3 pairs at 3.66 Å, all of the Cr1–Cr4 pairs at 3.71 Å and none of the Cr1–Cr3 pairs at 3.76 Å", "energy_meV_per_magnetic_atom": 21}, {"order": "spins opposed in none of the Cr2–Cr4 pairs at 3.66 Å, all of the Cr2–Cr3 pairs at 3.66 Å, none of the Cr1–Cr4 pairs at 3.71 Å and none of the Cr1–Cr3 pairs at 3.76 Å", "energy_meV_per_magnetic_atom": 22}, {"order": "spins opposed in all of the Cr2–Cr4 pairs at 3.66 Å, none of the Cr2–Cr3 pairs at 3.66 Å, none of the Cr1–Cr4 pairs at 3.71 Å and none of the Cr1–Cr3 pairs at 3.76 Å", "energy_meV_per_magnetic_atom": 24}]}, "ground_state": {"method": "r²SCAN", "program": "dft", "energy_above_hull_meV_per_atom": 4}, "notes_on_the_results": {"notes": ["By their coarse meshes of k-points, the list's energies can be several meV off.", "This is the lowest state found from 21 collinear starts. The list's distances and energies, per Cr, are from rougher runs with fewer k-points, on the structure relaxed from parallel spins. With the two compared states relaxed and with the full k-points, the best other state of short period (spins opposed in all of the Cr2–Cr4 pairs at 3.66 Å, all of Cr2–Cr3 at 3.66 Å, none of Cr1–Cr4 at 3.71 Å and none of Cr1–Cr3 at 3.76 Å) lies 26 meV per Cr higher. An order that turns over less often, as with two layers up and two down, or unevenly, as with one spin in four, lies closer to parallel spins, at +19.7 meV per Cr with the full k-points, but isn't counted as the best other state. At least one more order whose period is longer than the shortest in its direction lies closer too, and isn't counted either. The list leaves out further states, from +24 up.", "The ground state's Fermi level lies about 0.7 eV below a gap of about 0.5 eV, with 4 holes between them for every 28 atoms."]}}